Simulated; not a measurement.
{"formula": "SrPt3P", "space_group": "P4mm", "property": "Bader charges", "method": {"name": "r²SCAN, with Bader's analysis of the density", "program": "our DFT code", "known_error": "In our tests on over 100 crystals, our DFT code's and VASP's mean charges of an element differed by 0.01 e in the median, and by about 0.3 e at most, in perchlorates, where our DFT code's match a calculation with all the electrons."}, "notes": ["Sites are numbered by element in the order of the structure's list, and are given only where an element's atoms differ by 0.05 e or more.", "A Bader charge is not an oxidation state: in a salt it's usually smaller, and in an alloy it also counts how the atoms share the space.", "Our own script averages the atoms' charges, and gives any maximum of the density on a bond between two like atoms of a non-metal or metalloid to those atoms.", "Electrons between the atoms, as in an electride, count as an atom's unless the density has a maximum there.", "The values leave out spin–orbit coupling."], "structure": {"cell": {"a": 4.131, "c": 5.375}, "sites": [["Sr", "1a", 0, 0, 0], ["Pt", "1b", 0.5, 0.5, 0.1412], ["Pt", "2c", 0.5, 0, 0.5043], ["P", "1b", 0.5, 0.5, 0.7231]], "relaxed_in": "r²SCAN", "starting_structure": "a guess, made by putting other elements into another crystal's structure, and relaxing or resizing it with learned potentials"}, "values": {"mean_charges_e": {"Sr": 1.43, "Pt": -0.52, "P": 0.12}, "charges_of_unlike_sites_e": {"Pt1": -0.74, "Pt2": -0.41}, "mean_basin_volumes_Å3": {"Sr": 16.1, "Pt": 20.7, "P": 13.5}}, "ground_state": {"method": "r²SCAN", "program": "our DFT code", "energy_above_hull_meV_per_atom": 9, "magnetic_order": "none"}, "notes_on_the_results": {"notes": ["The remaining notes are on the crystal's structure and ground state.", "The crystal lies 9 meV per atom above another structure of this formula, one from our own calculations in space group P4/nmm."]}, "run_times": {"this_property": ["Our DFT code, r²SCAN single point with Bader charges (5 atoms, 972 k-points): 24 s on 4 vCPUs (Intel Xeon)."]}}